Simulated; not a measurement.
{"property": "how strain changes a point defect's energies", "host": "rock-salt MgO", "formula": "MgO", "defect": "F on a site of O paired with F on a site of O", "symbol": "F_O–F_O", "method": "Plane-wave PAW DFT, in a supercell of 160 sites with one k-point away from Γ, Gaussian smearing of 0.01 eV and no symmetry, at 0 K and without vibrations, dispersion or spin–orbit coupling. Each charge starts from its own lowest site, structure and spin, which a search of many sites, rebonded shapes and random moves had found in r²SCAN and HSE06, without strain and with an older build. HSE06 relaxed the atoms to 0.005 eV/Å without strain, and to 0.01 at each strain of the series. DD-r²SCAN and r²SCAN each moved the atoms again, without strain. Each method has its own lattice and elastic constants, and its cutoff's middle is 510 eV in HSE06, 570 eV in DD-r²SCAN and 570 eV in r²SCAN. DD-r²SCAN is a dielectric-dependent global hybrid on r²SCAN, whose 33.3% of exact exchange is the inverse of r²SCAN's optical permittivity. G₀W₀ gives only the slope of the host's gap, on r²SCAN's orbitals and lattice and among 6×6×6 k-points. Each relaxed cell was searched for lower electronic states. A strained one starts from the unstrained structure and magnetic order, so another form may come lower under strain. Dipoles come from the stress less the perfect supercell's, averaged over the defect's own symmetry. Charged formation energies have Kumagai and Oba's correction, with r²SCAN's static permittivity and its slope in the strain. Their dipoles take the band edge's own slope, in place of the program's estimated offset.", "known_error": "Against measurements, and as a share of their mean size, HSE06 missed the volumes of 12 dopants in Si, Ge, GaAs and diamond by 20% on average, the pressure shifts of 16 levels in Si, Ge, GaAs and InP by 19%, and the traceless dipoles of 6 defects in Si and diamond by 26%, with every clear sign right. Most of those levels' shifts are largely the band's own. No other host was checked, and so no oxide or nitride.", "definitions": "Strain and stress are positive in tension. The conventional cell's a lies along x and its b in the plane of x and y, and tensors are listed as xx, yy, zz, yz, xz and xy. The elastic dipole is minus the formation energy's slope in the strain, with the atoms' chemical potentials fixed. The relaxation volume is that energy's slope in the pressure, where 1 Å³ is 6.24 meV/GPa. It's the crystal's change of volume at a fixed number of sites. An atom's listed neighbours are only its nearest, and may leave out bonds that are over about a tenth longer. A charged defect's values depend on where its electrons go, and have the Fermi level tied to the valence band's top unless they name the conduction band. Where a strain splits either edge, dipoles and slopes take its mean, while the series takes the highest valence state and the lowest conduction one. Under biaxial strain the crystal is a film on the named plane with a free face, and under uniaxial stress a bar along the named direction with free sides, both by linear elasticity. Slopes are for the printed orientation under each equivalent plane or direction. The series takes at each sign the one that lowers the energy most, as if the defect could turn. Each charge is oriented and turned by itself, so the difference of two charges' printed slopes needn't be a level's.", "notes": ["At the charge +2: In the search this pair lay above its separated parts at every Fermi level, so it isn't bound, and would last only while they can't move."], "host_crystal": {"space_group": "Fm-3m", "a_b_c_Å": {"HSE06": [4.202, 4.202, 4.202], "DD-r²SCAN": [4.166, 4.166, 4.166], "r²SCAN": [4.204, 4.204, 4.204]}, "volume_per_atom_Å3": {"HSE06": 9.27, "DD-r²SCAN": 9.04, "r²SCAN": 9.29}, "bulk_modulus_GPa": {"HSE06": 167, "DD-r²SCAN": 181, "r²SCAN": 167}, "elastic_constants_in_HSE06_GPa": {"C11": 306, "C12": 97, "C44": 155}, "band_gap_eV": {"HSE06": 6.55, "DD-r²SCAN": 8.94, "r²SCAN": 5.69}, "gap_under_pressure_meV_per_GPa": {"HSE06": 64.5, "DD-r²SCAN": 64.7, "r²SCAN": 61.2, "G₀W₀": 73.0}, "dipole_to_add_per_unit_charge_for_the_conduction_band_in_HSE06_eV": [10.8, 10.8, 10.8, 0.0, 0.0, 0.0]}, "states": [{"charge": 2, "net_spin_μB": 0, "structure_in_HSE06": {"point_group_within_0.1_Å": "mmm", "in_words": "One F has 6 Mg at 2.18 to 2.26 Å, and lies on a site of O, which in the perfect crystal has 6 neighbours at a mean 2.10 Å. A second has the same distances.", "nearest_atoms_Å": ["F 1.01 0.00 -1.01", "F -1.01 0.00 1.01", "Mg -1.16 0.00 -1.16", "Mg 1.16 0.00 1.16", "Mg 1.05 -2.21 -1.05", "Mg 1.05 2.21 -1.05", "Mg -1.05 -2.21 1.05", "Mg -1.05 2.21 1.05", "Mg 1.06 0.00 -3.27", "Mg 3.27 0.00 -1.05", "Mg -3.27 0.00 1.05", "Mg -1.06 0.00 3.27"]}, "Bader_charges_and_volumes_in_HSE06": "F -0.96 e and 12.4 Å³; F -0.96 e and 12.4 Å³; the perfect host's Mg +1.74 e and 4.5 Å³; the perfect host's O -1.74 e and 14.1 Å³", "elastic_dipole_eV": {"HSE06": [6.2, 5.5, 6.2, 0.0, 0.2, 0.0], "DD-r²SCAN": [5.9, 5.2, 5.9, 0.0, 0.2, 0.0], "r²SCAN": [6.2, 5.5, 6.2, 0.0, 0.2, 0.0]}, "relaxation_volume_Å3": {"HSE06": 5.7, "DD-r²SCAN": 5.0, "r²SCAN": 5.8}, "relaxation_volume_with_the_Fermi_level_at_the_conduction_band_Å3": {"HSE06": 26.4, "DD-r²SCAN": 25.7, "r²SCAN": 25.4}, "slopes_of_the_formation_energy": {"meV_per_%_of_biaxial_strain": {"(0 0 1), (1 0 0)": {"HSE06": -77, "DD-r²SCAN": -75, "r²SCAN": -79}, "(0 1 0)": {"HSE06": -88, "DD-r²SCAN": -86, "r²SCAN": -90}}, "meV_per_%_of_strain_under_uniaxial_stress": {"[1 1 0], [1 -1 0], [0 1 1], [0 1 -1]": {"HSE06": -37, "DD-r²SCAN": -35, "r²SCAN": -38}, "[1 0 -1]": {"HSE06": -40, "DD-r²SCAN": -38, "r²SCAN": -41}, "[1 0 1]": {"HSE06": -44, "DD-r²SCAN": -42, "r²SCAN": -45}}}}, {"charge": 0, "net_spin_μB": 0, "structure_in_HSE06": {"point_group_within_0.1_Å": "mm2", "in_words": "One F has 2 Mg at 1.92 Å and 1 Mg at 2.08 Å, and lies 0.54 Å from a site of O, which in the perfect crystal has 6 neighbours at a mean 2.10 Å. One F has 2 Mg at 1.92 Å and 1 Mg at 2.07 Å, and lies 0.54 Å from a site of O, which in the perfect crystal has 6 neighbours at a mean 2.10 Å.", "nearest_atoms_Å": ["F -1.42 -1.42 0.00", "F 1.42 1.42 0.00", "Mg 3.30 1.08 0.13", "Mg 1.08 3.30 0.13", "Mg -3.30 -1.08 0.13", "Mg -1.07 -3.30 0.13", "Mg 1.04 1.04 -2.01", "Mg -1.04 -1.04 -2.00"]}, "Bader_charges_and_volumes_in_HSE06": "F -1.06 e and 11.7 Å³; F -1.06 e and 11.7 Å³", "elastic_dipole_eV": {"HSE06": [18.1, 18.1, 14.2, 0.0, 0.0, 3.4], "DD-r²SCAN": [18.7, 18.7, 14.1, 0.0, 0.0, 3.8], "r²SCAN": [18.2, 18.2, 13.1, 0.0, 0.0, 3.6]}, "relaxation_volume_Å3": {"HSE06": 16.1, "DD-r²SCAN": 15.2, "r²SCAN": 15.9}, "slopes_of_the_formation_energy": {"meV_per_%_of_biaxial_strain": {"(0 0 1)": {"HSE06": -271, "DD-r²SCAN": -289, "r²SCAN": -285}, "(0 1 0), (1 0 0)": {"HSE06": -207, "DD-r²SCAN": -216, "r²SCAN": -201}}, "meV_per_%_of_strain_under_uniaxial_stress": {"[1 1 0]": {"HSE06": -165, "DD-r²SCAN": -176, "r²SCAN": -173}, "[1 -1 0]": {"HSE06": -93, "DD-r²SCAN": -95, "r²SCAN": -98}, "[1 0 -1], [0 1 1], [1 0 1], [0 1 -1]": {"HSE06": -99, "DD-r²SCAN": -101, "r²SCAN": -96}}}}], "levels": [{"transition": "(+2/0)", "above_the_valence_band_eV": {"HSE06": 6.0, "DD-r²SCAN": 7.45, "r²SCAN": 5.29}, "growth_of_its_distance_from_the_valence_band_meV_per_GPa": {"HSE06": 33, "DD-r²SCAN": 32, "r²SCAN": 32}, "growth_of_its_distance_from_the_conduction_band_meV_per_GPa": {"HSE06": 32, "DD-r²SCAN": 33, "r²SCAN": 30}}], "agreement_of_the_methods": "Each of the defect's volumes and slopes has 3 methods. Of the 15 that aren't close to zero, they agree on every sign, and their range is a median 6% of the largest size. They agree on the order of the charges' volumes.", "series_in_HSE06": {"hydrostatic_pressure": {"volume_change_%": [-1.5, 0.0, 1.5], "pressure_GPa": [2.59, 0.0, -2.42], "band_gap_eV": [6.718, 6.554, 6.395], "charge_+2": {"change_in_formation_energy_meV": [88, 0, -88], "the_same_at_the_conduction_band_meV": [415, 0, -407], "mean_distance_from_F_to_its_6_nearest_Mg_Å": [2.203, 2.216, 2.23]}, "charge_0": {"change_in_formation_energy_meV": [252, 0, -251], "mean_distance_from_F_to_its_3_nearest_Mg_Å": [1.967, 1.972, 1.977]}, "(+2/0)_above_the_valence_band_eV": [6.084, 6.001, 5.92]}, "biaxial_strain_on_(0 0 1)_unless_another_is_named": {"strain_%": [-2.0, -1.0, 0.0, 1.0, 2.0], "stress_GPa": [-7.76, -3.63, 0.0, 3.2, 6.02], "volume_change_per_unit_strain": 1.36, "band_gap_eV": [6.792, 6.671, 6.554, 6.392, 6.232], "rise_of_the_valence_top_beyond_its_mean_slope_meV": [51, 29, 0, 15, 28], "charge_+2": {"plane": ["(0 0 1)", "(0 0 1)", null, "(0 1 0)", "(0 1 0)"], "change_in_formation_energy_meV": [238, 128, 0, -61, -130], "the_same_at_the_conduction_band_meV": [713, 361, 0, -386, -775], "mean_distance_from_F_to_its_6_nearest_Mg_Å": [2.193, 2.204, 2.216, 2.229, 2.242]}, "charge_0": {"plane": ["(0 1 0)", "(0 1 0)", null, "(0 0 1)", "(0 0 1)"], "change_in_formation_energy_meV": [328, 184, 0, -281, -563], "mean_distance_from_F_to_its_3_nearest_Mg_Å": [1.989, 1.997, 1.972, 2.014, 2.019]}, "(+2/0)_above_the_valence_band_eV": [6.046, 6.029, 6.001, 5.891, 5.785]}, "uniaxial_stress_along_[1 1 0]_unless_another_is_named": {"strain_%": [-1.0, 0.0, 1.0], "stress_GPa": [-3.36, 0.0, 3.15], "volume_change_per_unit_strain": 0.65, "band_gap_eV": [6.59, 6.554, 6.438], "rise_of_the_valence_top_beyond_its_mean_slope_meV": [33, 0, 45], "charge_+2": {"direction": ["[1 1 0]", null, "[1 0 1]"], "change_in_formation_energy_meV": [99, 0, 45], "the_same_at_the_conduction_band_meV": [170, 0, -187], "mean_distance_from_F_to_its_6_nearest_Mg_Å": [2.21, 2.216, 2.223]}, "charge_0": {"direction": ["[1 -1 0]", null, "[1 1 0]"], "change_in_formation_energy_meV": [89, 0, -170], "mean_distance_from_F_to_its_3_nearest_Mg_Å": [1.96, 1.972, 2.011]}, "(+2/0)_above_the_valence_band_eV": [5.997, 6.001, 5.894]}}, "run_times": ["HSE06 relaxation and search for lower states of the perfect supercell, in the DFT code (160 atoms): 27 s on one H100.", "HSE06 relaxation and search for lower states, in the DFT code, 2 runs (160 atoms): 24 to 27 s each on one H200.", "HSE06 relaxations and searches for lower states under strain of the perfect supercell, in the DFT code (160 atoms): 40 s on one H100.", "HSE06 relaxations and searches for lower states under strain of the perfect supercell, in the DFT code, 5 runs (160 atoms): 38 to 82 s each on one H200.", "HSE06 relaxations and searches for lower states under strain, in the DFT code, 2 runs (160 atoms): 132 to 150 s each on one H200.", "DD-r²SCAN relaxation and search for lower states of the perfect supercell, in the DFT code (160 atoms): 33 s on one H200.", "DD-r²SCAN relaxation and search for lower states, in the DFT code, 2 runs (160 atoms): 31 to 45 s each on one H200.", "r²SCAN relaxation and search for lower states of the perfect supercell, in the DFT code (160 atoms): 104 s on 8 vCPUs (AMD EPYC).", "r²SCAN relaxation and search for lower states, in the DFT code, 2 runs (160 atoms): 168 to 293 s each on 8 vCPUs (Intel Xeon)."]}